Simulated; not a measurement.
{"series": "Thermal ALD on Cu(111) with CH3CH(CH3)OH", "what_changes": "the metal's precursor", "about": "These values are gathered from the members' own records, and the series may have further members that aren't given here. A pair of members is compared in the methods that have both. The methods disagree on it if two put it in opposite orders, each by more than any stated margin, and it's otherwise too close to tell if one is within that margin. Signs are counted likewise. A percentage is null where the mean size is within the margin. Agreement between methods doesn't show that they're right.", "quantities": [{"quantity": "the lowest temperature at which the film grows, limited or not, in K", "methods_and_checks": ["Our own mean-field simulations of thermal ALD on one face of the film, every 25 °C from 50 to 650 °C, with rate constants from plane-wave DFT: rev-vdW-DF2's structures and vibrations, and each functional's single points. Doses are 10 Pa of the precursor for 2 s and 100 Pa of each co-reactant for 10 s. optB88-vdW is close kin to rev-vdW-DF2, and RPBE has no dispersion, which can give a molecule a false barrier to landing. The model has only the film's own surface and buries free carbon only where a quantity says so, so it can miss the decomposition that ends a real window. It assumes that by-products never return, so that an uphill cycle can run, that a dose of Si or B limits itself, and that just one layer of a compound film can react in a cycle, and mixes freely. It also assumes that H and a co-reactant's own species don't crowd the precursor's, though in DFT's layers they do. Many windows rest on that, so a note gives rev-vdW-DF2's value with shared crowding where it differs. Each cycle has its own list of steps, whose choice can change a carbon-bearing precursor's growth hundreds of times, and decide whether there is any. A full layer can jam, since a step's products need their whole size in it, which can give a false lack of growth. Growth can be very sensitive to those sizes: making one residue 7% smaller cut one cycle's a hundredfold, and giving fragments that differ only in H their own sizes, in place of one, moved some onsets by over 200 K, in several functionals alike. Growth counts as the film's where it's near its composition, the precursor doesn't go on depositing with its residues, and no one foreign solid stays favoured, with over one atom a nm² of its foreign elements on the face, through all the doses (in unlimited growth, the precursor's) of the last cycle, or of most of the last ones where they swing. One usually is after some dose, so a real film may be impure. Growth doesn't count as self-limited where a longer dose of the precursor, or of a co-reactant with Al or Zn, was found to raise the deposit steeply, to several layers. All four functionals put every checked deposition from a halide, a carbonyl or RuO4 too far uphill, by about half of its enthalpy's mean size, so a lack of growth, or etching, may be false even where they agree. This model missed our pass mark against published processes (70% of each outcome right, and temperatures within 50 K, better than guessing their median and 75% in order). So did an earlier version, whose cases guided its changes. It ran at its own doses, on flat faces, and is fitted to no case, but wasn't built blind to any. Growth counted, self-limited or not, at any temperature that the paper tried, unless one foreign solid stayed favoured. The figures are rev-vdW-DF2's. Its new cases are too few for a pass. Of 6 processes that grew the metal, it grew it in 3, but all of those are just old cases with one more dose. In 6 that grew an oxide or a nitride, it grew no metal, but nothing else either. For 7 precursors, its temperatures of decomposition were a mean 219 K from the published ones (42% of the absolute temperature; +162 K with its sign), or 120 K (23%; +40 K) if their carbon can become graphite, against 85 K for guessing their median. Many of the published ones are only upper bounds, and one is disputed. On the old cases, which are no test of the changes, it grew the metal in 19 of the 24 that did (RPBE in 4, and rev-vdW-DF2 in 2 if every adsorbate crowds every other), and wrongly in 3 of the 11 that didn't. It was off by 78 K (16%; +58 K) in 18 lowest reported temperatures of growth, against 47 K for guessing, and by 267 K (50%; +255 K) in 8 of decomposition, or 126 K (24%; +37 K) with graphite, against 86 K. Temperatures outside 50 to 650 °C count as those ends, and without graphite 9 of the 15 precursors didn't decompose below 650 °C. Most of the processes that grew the metal burn the ligands of Ru, Rh or Ir, and none confirms the model's growth from a chloride, or of a silicide or an aluminide. The model also missed our pass mark on published processes for Co, Cu, Ni, Pt, W and four nitrides, with no silicide or aluminide among them. They were listed beforehand, but the model was then changed after runs on closely related cycles, and a few weren't calculated. In rev-vdW-DF2 it grew the metal in 13 of 15 that did (7 if every adsorbate crowds every other, and 4 in RPBE), though two of those were only a Cu precursor's own decomposition. The count stayed at 13 until more of nitrogen's steps were added, which made it 14, but that came after these results had been seen, so the gain is no test. It grew the metal in just 2 of 12 more that had been set aside as poorer tests. It grew a conducting nitride in 2 of 10 that did, and only from 450 °C. Of 28 that gave an oxide, another nitride or nothing, it wrongly grew the conductor in 11 (4 with that crowding), and nothing in 14. With O₂ or O₃ as the only co-reactant, all 12 processes of Co, Cu, Ni and W really gave oxides, but it gave the metal in 7. It was off by a mean 122 K (23% of the absolute temperature; +89 K with its sign) in 11 lowest reported temperatures of growth, most of all on the nitrides, against 79 K for guessing their median. In 11 temperatures of decomposition, many only bounds and none on Cu or Ni, it was off by 264 K (51%; +264 K), or 135 K (26%; +84 K) with graphite, against 66 K. Those figures count as 650 °C the 2 that didn't grow below that, and the 7 that didn't decompose (1 with graphite)."], "members": [{"member": "Cu(P(CH3)3)(acac)", "note": "None up to 923 K in RPBE. Perhaps lower in rev-vdW-DF2, r²SCAN+rVV10 and optB88-vdW. The precursor's carbon has no sink in the model's main runs, so any that stays shuts the face, and limits the growth by assumption. A lack of deposition by the precursor alone, or a window's upper end, is therefore no sign that it's stable. In the other limit, if its carbon can also become graphite with no barrier, which may be too easy, the precursor alone first goes on depositing at 50 °C in rev-vdW-DF2. Only bare C atoms and chains become graphite, so any other fragments can jam the face, and delay that by over 100 K. Growth counts as self-limited at 175 to 200 and 575 to 625 °C in rev-vdW-DF2; 575 °C in r²SCAN+rVV10; 225 to 275, 450, 575 and 625 to 650 °C in optB88-vdW, though it's unlimited at a lower temperature. Only thresholds tell the two apart, so it may still rise in step with the dose. ", "rev-vdW-DF2": 323.0, "r²SCAN+rVV10": 323.0, "optB88-vdW": 323.0}, {"member": "Cu(P(CH3)3)Cp", "note": "None up to 923 K in RPBE. At 475 °C rev-vdW-DF2 favours solid C after Cu(P(CH3)3)Cp, by 1.59 eV an atom. The model keeps such atoms on top, for another dose to remove, so a real film may be less pure, or that solid. As the precursor lands, a ligand already lets go of much of its hold on the metal, so its binding includes that, and its first barriers aren't those of the whole molecule. Whether a search finds such a form is partly chance, and can make similar precursors' binding differ by over 2 eV. The precursor's carbon has no sink in the model's main runs, so any that stays shuts the face, and limits the growth by assumption. A lack of deposition by the precursor alone, or a window's upper end, is therefore no sign that it's stable. In the other limit, if its carbon can also become graphite with no barrier, which may be too easy, the precursor alone first goes on depositing at 400 °C in rev-vdW-DF2. Only bare C atoms and chains become graphite, so any other fragments can jam the face, and delay that by over 100 K.", "rev-vdW-DF2": 748.0, "r²SCAN+rVV10": 673.0, "optB88-vdW": 748.0}, {"member": "Cu(acac)2", "note": "None up to 923 K in RPBE. With shared crowding, 848 K. At 600 °C rev-vdW-DF2 favours solid C after Cu(acac)2, by 1.35 eV an atom. The model keeps such atoms on top, for another dose to remove, so a real film may be less pure, or that solid. As the precursor lands, a ligand already lets go of much of its hold on the metal, so its binding includes that, and its first barriers aren't those of the whole molecule. Whether a search finds such a form is partly chance, and can make similar precursors' binding differ by over 2 eV. The precursor's carbon has no sink in the model's main runs, so any that stays shuts the face, and limits the growth by assumption. A lack of deposition by the precursor alone, or a window's upper end, is therefore no sign that it's stable. In the other limit, if its carbon can also become graphite with no barrier, which may be too easy, the precursor alone first goes on depositing at 450 °C in rev-vdW-DF2. Only bare C atoms and chains become graphite, so any other fragments can jam the face, and delay that by over 100 K. Growth counts as self-limited at 650 °C in rev-vdW-DF2, though it's unlimited at a lower temperature. Only thresholds tell the two apart, so it may still rise in step with the dose. ", "r²SCAN+rVV10": 498.0, "optB88-vdW": 823.0}, {"member": "Cu(dmap)2", "note": "None up to 923 K in RPBE. Perhaps lower in rev-vdW-DF2, r²SCAN+rVV10 and optB88-vdW. Published ALD with this precursor runs at 80 to 175 °C, so any deposition by itself there, and the unlimited growth that follows from it, are probably false. As the precursor lands, a ligand already lets go of much of its hold on the metal, so its binding includes that, and its first barriers aren't those of the whole molecule. Whether a search finds such a form is partly chance, and can make similar precursors' binding differ by over 2 eV. The precursor's carbon has no sink in the model's main runs, so any that stays shuts the face, and limits the growth by assumption. A lack of deposition by the precursor alone, or a window's upper end, is therefore no sign that it's stable. In the other limit, if its carbon can also become graphite with no barrier, which may be too easy, the precursor alone first goes on depositing at 50 °C in rev-vdW-DF2. Only bare C atoms and chains become graphite, so any other fragments can jam the face, and delay that by over 100 K.", "rev-vdW-DF2": 323.0, "r²SCAN+rVV10": 323.0, "optB88-vdW": 323.0}, {"member": "Cu(hfac)(cod)", "note": "None up to 923 K in RPBE. Perhaps lower in rev-vdW-DF2, r²SCAN+rVV10 and optB88-vdW. As the precursor lands, a ligand already lets go of much of its hold on the metal, so its binding includes that, and its first barriers aren't those of the whole molecule. Whether a search finds such a form is partly chance, and can make similar precursors' binding differ by over 2 eV. The precursor's carbon has no sink in the model's main runs, so any that stays shuts the face, and limits the growth by assumption. A lack of deposition by the precursor alone, or a window's upper end, is therefore no sign that it's stable. In the other limit, if its carbon can also become graphite with no barrier, which may be too easy, the precursor alone first goes on depositing at 50 °C in rev-vdW-DF2. Only bare C atoms and chains become graphite, so any other fragments can jam the face, and delay that by over 100 K. Growth counts as self-limited at 150 to 250 °C in rev-vdW-DF2; 175 to 200 and 650 °C in r²SCAN+rVV10; 200 to 275 °C in optB88-vdW, though it's unlimited at a lower temperature. Only thresholds tell the two apart, so it may still rise in step with the dose. ", "rev-vdW-DF2": 323.0, "r²SCAN+rVV10": 323.0, "optB88-vdW": 323.0}, {"member": "Cu(hfac)(vtms)", "note": "None up to 923 K in rev-vdW-DF2, optB88-vdW and RPBE. How much of it would form wasn't calculated. The precursor's carbon has no sink in the model's main runs, so any that stays shuts the face, and limits the growth by assumption. A lack of deposition by the precursor alone, or a window's upper end, is therefore no sign that it's stable. In the other limit, if its carbon can also become graphite with no barrier, which may be too easy, the precursor alone still stops up to 650 °C in rev-vdW-DF2. Other residues, or fragments that don't reach bare C, can still shut the face, so that is no sign of stability either. At 625 °C in r²SCAN+rVV10 the cycles don't settle, but swing, and their mean is given. Such swings need the model's uniform layer, and may not be real."}, {"member": "Cu(hfac)2", "note": "None up to 923 K in rev-vdW-DF2, r²SCAN+rVV10, optB88-vdW and RPBE. As the precursor lands, a ligand already lets go of much of its hold on the metal, so its binding includes that, and its first barriers aren't those of the whole molecule. Whether a search finds such a form is partly chance, and can make similar precursors' binding differ by over 2 eV. The precursor's carbon has no sink in the model's main runs, so any that stays shuts the face, and limits the growth by assumption. A lack of deposition by the precursor alone, or a window's upper end, is therefore no sign that it's stable. In the other limit, if its carbon can also become graphite with no barrier, which may be too easy, the precursor alone still stops up to 650 °C in rev-vdW-DF2. Other residues, or fragments that don't reach bare C, can still shut the face, so that is no sign of stability either."}, {"member": "[Cu(Me-amd)]2", "note": "As the precursor lands, a ligand already lets go of much of its hold on the metal, so its binding includes that, and its first barriers aren't those of the whole molecule. Whether a search finds such a form is partly chance, and can make similar precursors' binding differ by over 2 eV. The precursor's carbon has no sink in the model's main runs, so any that stays shuts the face, and limits the growth by assumption. A lack of deposition by the precursor alone, or a window's upper end, is therefore no sign that it's stable. In the other limit, if its carbon can also become graphite with no barrier, which may be too easy, the precursor alone first goes on depositing at 125 °C in rev-vdW-DF2. Only bare C atoms and chains become graphite, so any other fragments can jam the face, and delay that by over 100 K.", "rev-vdW-DF2": 398.0, "r²SCAN+rVV10": 348.0, "optB88-vdW": 373.0, "RPBE": 698.0}, {"member": "[Cu(iPr-amd)]2", "note": "None up to 923 K in RPBE. Perhaps lower in rev-vdW-DF2, r²SCAN+rVV10 and optB88-vdW. The cycles already deposit from 923 K in RPBE (solid C), and only the favouring of that solid keeps this from counting. How much of it would form wasn't calculated. As the precursor lands, a ligand already lets go of much of its hold on the metal, so its binding includes that, and its first barriers aren't those of the whole molecule. Whether a search finds such a form is partly chance, and can make similar precursors' binding differ by over 2 eV. The precursor's carbon has no sink in the model's main runs, so any that stays shuts the face, and limits the growth by assumption. A lack of deposition by the precursor alone, or a window's upper end, is therefore no sign that it's stable. In the other limit, if its carbon can also become graphite with no barrier, which may be too easy, the precursor alone first goes on depositing at 50 °C in rev-vdW-DF2. Only bare C atoms and chains become graphite, so any other fragments can jam the face, and delay that by over 100 K.", "rev-vdW-DF2": 323.0, "r²SCAN+rVV10": 323.0, "optB88-vdW": 323.0}, {"member": "[CuCl]3", "note": "None up to 923 K in RPBE. For this halide the functionals may err downhill. rev-vdW-DF2's enthalpy of 1/4 [CuCl]4(g) → Cu(s) + 1/2 Cl2(g) at 25 °C is 0.72 eV, 28% under ωB97M-V's 1.00 (which uses the metal's measured sublimation), and optB88-vdW's is near it. So their growth, above all by the precursor alone, may be false or begin too cold. In rev-vdW-DF2 CuCl's dose is over 10,000 times its vapour pressure at 50 °C, so it would probably just condense there. The model doesn't let it, so any growth there may be false. Growth counts as self-limited at 550 °C in rev-vdW-DF2; 525 to 600 °C in optB88-vdW, though it's unlimited at a lower temperature. Only thresholds tell the two apart, so it may still rise in step with the dose.", "rev-vdW-DF2": 773.0, "r²SCAN+rVV10": 798.0, "optB88-vdW": 773.0}, {"member": "[CuI]3", "note": "For this halide the functionals may err downhill. rev-vdW-DF2's enthalpy of 1/4 [CuI]4(g) → Cu(s) + 1/2 I2(g) at 25 °C is 0.16 eV, 62% under ωB97M-V's 0.42 (which uses the metal's measured sublimation), and optB88-vdW's is near it. So their growth, above all by the precursor alone, may be false or begin too cold. In rev-vdW-DF2 CuI's dose is over 10,000 times its vapour pressure at 50 to 175 °C, so it would probably just condense there. The model doesn't let it, so any growth there may be false.", "rev-vdW-DF2": 573.0, "r²SCAN+rVV10": 648.0, "optB88-vdW": 573.0, "RPBE": 548.0}]}, {"quantity": "the lowest temperature at which the precursor by itself goes on depositing its metal, or a carbide, nitride, oxide or phosphide of it, in K", "methods_and_checks": ["Our own mean-field simulations of thermal ALD on one face of the film, every 25 °C from 50 to 650 °C, with rate constants from plane-wave DFT: rev-vdW-DF2's structures and vibrations, and each functional's single points. Doses are 10 Pa of the precursor for 2 s and 100 Pa of each co-reactant for 10 s. optB88-vdW is close kin to rev-vdW-DF2, and RPBE has no dispersion, which can give a molecule a false barrier to landing. The model has only the film's own surface and buries free carbon only where a quantity says so, so it can miss the decomposition that ends a real window. It assumes that by-products never return, so that an uphill cycle can run, that a dose of Si or B limits itself, and that just one layer of a compound film can react in a cycle, and mixes freely. It also assumes that H and a co-reactant's own species don't crowd the precursor's, though in DFT's layers they do. Many windows rest on that, so a note gives rev-vdW-DF2's value with shared crowding where it differs. Each cycle has its own list of steps, whose choice can change a carbon-bearing precursor's growth hundreds of times, and decide whether there is any. A full layer can jam, since a step's products need their whole size in it, which can give a false lack of growth. Growth can be very sensitive to those sizes: making one residue 7% smaller cut one cycle's a hundredfold, and giving fragments that differ only in H their own sizes, in place of one, moved some onsets by over 200 K, in several functionals alike. Growth counts as the film's where it's near its composition, the precursor doesn't go on depositing with its residues, and no one foreign solid stays favoured, with over one atom a nm² of its foreign elements on the face, through all the doses (in unlimited growth, the precursor's) of the last cycle, or of most of the last ones where they swing. One usually is after some dose, so a real film may be impure. Growth doesn't count as self-limited where a longer dose of the precursor, or of a co-reactant with Al or Zn, was found to raise the deposit steeply, to several layers. All four functionals put every checked deposition from a halide, a carbonyl or RuO4 too far uphill, by about half of its enthalpy's mean size, so a lack of growth, or etching, may be false even where they agree. This model missed our pass mark against published processes (70% of each outcome right, and temperatures within 50 K, better than guessing their median and 75% in order). So did an earlier version, whose cases guided its changes. It ran at its own doses, on flat faces, and is fitted to no case, but wasn't built blind to any. Growth counted, self-limited or not, at any temperature that the paper tried, unless one foreign solid stayed favoured. The figures are rev-vdW-DF2's. Its new cases are too few for a pass. Of 6 processes that grew the metal, it grew it in 3, but all of those are just old cases with one more dose. In 6 that grew an oxide or a nitride, it grew no metal, but nothing else either. For 7 precursors, its temperatures of decomposition were a mean 219 K from the published ones (42% of the absolute temperature; +162 K with its sign), or 120 K (23%; +40 K) if their carbon can become graphite, against 85 K for guessing their median. Many of the published ones are only upper bounds, and one is disputed. On the old cases, which are no test of the changes, it grew the metal in 19 of the 24 that did (RPBE in 4, and rev-vdW-DF2 in 2 if every adsorbate crowds every other), and wrongly in 3 of the 11 that didn't. It was off by 78 K (16%; +58 K) in 18 lowest reported temperatures of growth, against 47 K for guessing, and by 267 K (50%; +255 K) in 8 of decomposition, or 126 K (24%; +37 K) with graphite, against 86 K. Temperatures outside 50 to 650 °C count as those ends, and without graphite 9 of the 15 precursors didn't decompose below 650 °C. Most of the processes that grew the metal burn the ligands of Ru, Rh or Ir, and none confirms the model's growth from a chloride, or of a silicide or an aluminide. The model also missed our pass mark on published processes for Co, Cu, Ni, Pt, W and four nitrides, with no silicide or aluminide among them. They were listed beforehand, but the model was then changed after runs on closely related cycles, and a few weren't calculated. In rev-vdW-DF2 it grew the metal in 13 of 15 that did (7 if every adsorbate crowds every other, and 4 in RPBE), though two of those were only a Cu precursor's own decomposition. The count stayed at 13 until more of nitrogen's steps were added, which made it 14, but that came after these results had been seen, so the gain is no test. It grew the metal in just 2 of 12 more that had been set aside as poorer tests. It grew a conducting nitride in 2 of 10 that did, and only from 450 °C. Of 28 that gave an oxide, another nitride or nothing, it wrongly grew the conductor in 11 (4 with that crowding), and nothing in 14. With O₂ or O₃ as the only co-reactant, all 12 processes of Co, Cu, Ni and W really gave oxides, but it gave the metal in 7. It was off by a mean 122 K (23% of the absolute temperature; +89 K with its sign) in 11 lowest reported temperatures of growth, most of all on the nitrides, against 79 K for guessing their median. In 11 temperatures of decomposition, many only bounds and none on Cu or Ni, it was off by 264 K (51%; +264 K), or 135 K (26%; +84 K) with graphite, against 66 K. Those figures count as 650 °C the 2 that didn't grow below that, and the 7 that didn't decompose (1 with graphite)."], "members": [{"member": "Cu(P(CH3)3)(acac)", "note": "No temperature can be given in RPBE. Perhaps lower in rev-vdW-DF2, r²SCAN+rVV10 and optB88-vdW. The precursor's carbon has no sink in the model's main runs, so any that stays shuts the face, and limits the growth by assumption. A lack of deposition by the precursor alone, or a window's upper end, is therefore no sign that it's stable. In the other limit, if its carbon can also become graphite with no barrier, which may be too easy, the precursor alone first goes on depositing at 50 °C in rev-vdW-DF2. Only bare C atoms and chains become graphite, so any other fragments can jam the face, and delay that by over 100 K.", "rev-vdW-DF2": 323.0, "r²SCAN+rVV10": 323.0, "optB88-vdW": 323.0}, {"member": "Cu(P(CH3)3)Cp", "note": "No temperature can be given in rev-vdW-DF2, r²SCAN+rVV10, optB88-vdW and RPBE. As the precursor lands, a ligand already lets go of much of its hold on the metal, so its binding includes that, and its first barriers aren't those of the whole molecule. Whether a search finds such a form is partly chance, and can make similar precursors' binding differ by over 2 eV. The precursor's carbon has no sink in the model's main runs, so any that stays shuts the face, and limits the growth by assumption. A lack of deposition by the precursor alone, or a window's upper end, is therefore no sign that it's stable. In the other limit, if its carbon can also become graphite with no barrier, which may be too easy, the precursor alone first goes on depositing at 400 °C in rev-vdW-DF2. Only bare C atoms and chains become graphite, so any other fragments can jam the face, and delay that by over 100 K."}, {"member": "Cu(acac)2", "note": "No temperature can be given in RPBE. With shared crowding, none. As the precursor lands, a ligand already lets go of much of its hold on the metal, so its binding includes that, and its first barriers aren't those of the whole molecule. Whether a search finds such a form is partly chance, and can make similar precursors' binding differ by over 2 eV. The precursor's carbon has no sink in the model's main runs, so any that stays shuts the face, and limits the growth by assumption. A lack of deposition by the precursor alone, or a window's upper end, is therefore no sign that it's stable. In the other limit, if its carbon can also become graphite with no barrier, which may be too easy, the precursor alone first goes on depositing at 450 °C in rev-vdW-DF2. Only bare C atoms and chains become graphite, so any other fragments can jam the face, and delay that by over 100 K.", "rev-vdW-DF2": 923.0, "r²SCAN+rVV10": 923.0, "optB88-vdW": 923.0}, {"member": "Cu(dmap)2", "note": "No temperature can be given in RPBE. Perhaps lower in rev-vdW-DF2, r²SCAN+rVV10 and optB88-vdW. Published ALD with this precursor runs at 80 to 175 °C, so any deposition by itself there, and the unlimited growth that follows from it, are probably false. As the precursor lands, a ligand already lets go of much of its hold on the metal, so its binding includes that, and its first barriers aren't those of the whole molecule. Whether a search finds such a form is partly chance, and can make similar precursors' binding differ by over 2 eV. The precursor's carbon has no sink in the model's main runs, so any that stays shuts the face, and limits the growth by assumption. A lack of deposition by the precursor alone, or a window's upper end, is therefore no sign that it's stable. In the other limit, if its carbon can also become graphite with no barrier, which may be too easy, the precursor alone first goes on depositing at 50 °C in rev-vdW-DF2. Only bare C atoms and chains become graphite, so any other fragments can jam the face, and delay that by over 100 K.", "rev-vdW-DF2": 323.0, "r²SCAN+rVV10": 323.0, "optB88-vdW": 323.0}, {"member": "Cu(hfac)(cod)", "note": "No temperature can be given in RPBE. Perhaps lower in rev-vdW-DF2, r²SCAN+rVV10 and optB88-vdW. As the precursor lands, a ligand already lets go of much of its hold on the metal, so its binding includes that, and its first barriers aren't those of the whole molecule. Whether a search finds such a form is partly chance, and can make similar precursors' binding differ by over 2 eV. The precursor's carbon has no sink in the model's main runs, so any that stays shuts the face, and limits the growth by assumption. A lack of deposition by the precursor alone, or a window's upper end, is therefore no sign that it's stable. In the other limit, if its carbon can also become graphite with no barrier, which may be too easy, the precursor alone first goes on depositing at 50 °C in rev-vdW-DF2. Only bare C atoms and chains become graphite, so any other fragments can jam the face, and delay that by over 100 K.", "rev-vdW-DF2": 323.0, "r²SCAN+rVV10": 323.0, "optB88-vdW": 323.0}, {"member": "Cu(hfac)(vtms)", "note": "No temperature can be given in rev-vdW-DF2, r²SCAN+rVV10, optB88-vdW and RPBE. The precursor's carbon has no sink in the model's main runs, so any that stays shuts the face, and limits the growth by assumption. A lack of deposition by the precursor alone, or a window's upper end, is therefore no sign that it's stable. In the other limit, if its carbon can also become graphite with no barrier, which may be too easy, the precursor alone still stops up to 650 °C in rev-vdW-DF2. Other residues, or fragments that don't reach bare C, can still shut the face, so that is no sign of stability either."}, {"member": "Cu(hfac)2", "note": "No temperature can be given in rev-vdW-DF2, r²SCAN+rVV10, optB88-vdW and RPBE. As the precursor lands, a ligand already lets go of much of its hold on the metal, so its binding includes that, and its first barriers aren't those of the whole molecule. Whether a search finds such a form is partly chance, and can make similar precursors' binding differ by over 2 eV. The precursor's carbon has no sink in the model's main runs, so any that stays shuts the face, and limits the growth by assumption. A lack of deposition by the precursor alone, or a window's upper end, is therefore no sign that it's stable. In the other limit, if its carbon can also become graphite with no barrier, which may be too easy, the precursor alone still stops up to 650 °C in rev-vdW-DF2. Other residues, or fragments that don't reach bare C, can still shut the face, so that is no sign of stability either."}, {"member": "[Cu(Me-amd)]2", "note": "As the precursor lands, a ligand already lets go of much of its hold on the metal, so its binding includes that, and its first barriers aren't those of the whole molecule. Whether a search finds such a form is partly chance, and can make similar precursors' binding differ by over 2 eV. The precursor's carbon has no sink in the model's main runs, so any that stays shuts the face, and limits the growth by assumption. A lack of deposition by the precursor alone, or a window's upper end, is therefore no sign that it's stable. In the other limit, if its carbon can also become graphite with no barrier, which may be too easy, the precursor alone first goes on depositing at 125 °C in rev-vdW-DF2. Only bare C atoms and chains become graphite, so any other fragments can jam the face, and delay that by over 100 K.", "rev-vdW-DF2": 398.0, "r²SCAN+rVV10": 348.0, "optB88-vdW": 398.0, "RPBE": 698.0}, {"member": "[Cu(iPr-amd)]2", "note": "No temperature can be given in RPBE. Perhaps lower in rev-vdW-DF2, r²SCAN+rVV10 and optB88-vdW. As the precursor lands, a ligand already lets go of much of its hold on the metal, so its binding includes that, and its first barriers aren't those of the whole molecule. Whether a search finds such a form is partly chance, and can make similar precursors' binding differ by over 2 eV. The precursor's carbon has no sink in the model's main runs, so any that stays shuts the face, and limits the growth by assumption. A lack of deposition by the precursor alone, or a window's upper end, is therefore no sign that it's stable. In the other limit, if its carbon can also become graphite with no barrier, which may be too easy, the precursor alone first goes on depositing at 50 °C in rev-vdW-DF2. Only bare C atoms and chains become graphite, so any other fragments can jam the face, and delay that by over 100 K.", "rev-vdW-DF2": 323.0, "r²SCAN+rVV10": 323.0, "optB88-vdW": 323.0}, {"member": "[CuCl]3", "note": "None up to 923 K in RPBE. For this halide the functionals may err downhill. rev-vdW-DF2's enthalpy of 1/4 [CuCl]4(g) → Cu(s) + 1/2 Cl2(g) at 25 °C is 0.72 eV, 28% under ωB97M-V's 1.00 (which uses the metal's measured sublimation), and optB88-vdW's is near it. So their growth, above all by the precursor alone, may be false or begin too cold. In rev-vdW-DF2 CuCl's dose is over 10,000 times its vapour pressure at 50 °C, so it would probably just condense there. The model doesn't let it, so any growth there may be false.", "rev-vdW-DF2": 773.0, "r²SCAN+rVV10": 798.0, "optB88-vdW": 798.0}, {"member": "[CuI]3", "note": "For this halide the functionals may err downhill. rev-vdW-DF2's enthalpy of 1/4 [CuI]4(g) → Cu(s) + 1/2 I2(g) at 25 °C is 0.16 eV, 62% under ωB97M-V's 0.42 (which uses the metal's measured sublimation), and optB88-vdW's is near it. So their growth, above all by the precursor alone, may be false or begin too cold. In rev-vdW-DF2 CuI's dose is over 10,000 times its vapour pressure at 50 to 175 °C, so it would probably just condense there. The model doesn't let it, so any growth there may be false.", "rev-vdW-DF2": 598.0, "r²SCAN+rVV10": 673.0, "optB88-vdW": 598.0, "RPBE": 548.0}], "agreement": {"margin": 25.0, "all methods but RPBE": {"on_each_member's_sign": {"agree": 8, "disagree": 0}, "on_each_pair's_order": {"agree": 18, "disagree": 0, "too_close_to_tell": 10}}, "all methods": {"on_each_member's_sign": {"agree": 8, "disagree": 0}, "on_each_pair's_order": {"agree": 17, "disagree": 1, "too_close_to_tell": 10}}, "r²SCAN+rVV10 against rev-vdW-DF2": {"on_each_member's_sign": {"agree": 8, "disagree": 0}, "on_each_pair's_order": {"agree": 18, "disagree": 0, "too_close_to_tell": 10}, "mean_difference": 6.25, "mean_absolute_difference_as_percent_of_the_mean_size": 3.8, "mean_absolute_difference_in_changes_between_members_as_percent_of_their_mean_size": 13.6}, "optB88-vdW against rev-vdW-DF2": {"on_each_member's_sign": {"agree": 8, "disagree": 0}, "on_each_pair's_order": {"agree": 22, "disagree": 0, "too_close_to_tell": 6}, "mean_difference": 3.12, "mean_absolute_difference_as_percent_of_the_mean_size": 0.6, "mean_absolute_difference_in_changes_between_members_as_percent_of_their_mean_size": 2.4}, "RPBE against rev-vdW-DF2": {"on_each_member's_sign": {"agree": 2, "disagree": 0}, "on_each_pair's_order": {"agree": 0, "disagree": 1}, "mean_difference": 125.0, "mean_absolute_difference_as_percent_of_the_mean_size": 35.1, "mean_absolute_difference_in_changes_between_members_as_percent_of_their_mean_size": 175.0}}}, {"quantity": "the lowest temperature at which one dose of the precursor by itself leaves a C atom a nm² in broken ligands, in K", "methods_and_checks": ["Our own mean-field simulations of thermal ALD on one face of the film, every 25 °C from 50 to 650 °C, with rate constants from plane-wave DFT: rev-vdW-DF2's structures and vibrations, and each functional's single points. Doses are 10 Pa of the precursor for 2 s and 100 Pa of each co-reactant for 10 s. optB88-vdW is close kin to rev-vdW-DF2, and RPBE has no dispersion, which can give a molecule a false barrier to landing. The model has only the film's own surface and buries free carbon only where a quantity says so, so it can miss the decomposition that ends a real window. It assumes that by-products never return, so that an uphill cycle can run, that a dose of Si or B limits itself, and that just one layer of a compound film can react in a cycle, and mixes freely. It also assumes that H and a co-reactant's own species don't crowd the precursor's, though in DFT's layers they do. Many windows rest on that, so a note gives rev-vdW-DF2's value with shared crowding where it differs. Each cycle has its own list of steps, whose choice can change a carbon-bearing precursor's growth hundreds of times, and decide whether there is any. A full layer can jam, since a step's products need their whole size in it, which can give a false lack of growth. Growth can be very sensitive to those sizes: making one residue 7% smaller cut one cycle's a hundredfold, and giving fragments that differ only in H their own sizes, in place of one, moved some onsets by over 200 K, in several functionals alike. Growth counts as the film's where it's near its composition, the precursor doesn't go on depositing with its residues, and no one foreign solid stays favoured, with over one atom a nm² of its foreign elements on the face, through all the doses (in unlimited growth, the precursor's) of the last cycle, or of most of the last ones where they swing. One usually is after some dose, so a real film may be impure. Growth doesn't count as self-limited where a longer dose of the precursor, or of a co-reactant with Al or Zn, was found to raise the deposit steeply, to several layers. All four functionals put every checked deposition from a halide, a carbonyl or RuO4 too far uphill, by about half of its enthalpy's mean size, so a lack of growth, or etching, may be false even where they agree. This model missed our pass mark against published processes (70% of each outcome right, and temperatures within 50 K, better than guessing their median and 75% in order). So did an earlier version, whose cases guided its changes. It ran at its own doses, on flat faces, and is fitted to no case, but wasn't built blind to any. Growth counted, self-limited or not, at any temperature that the paper tried, unless one foreign solid stayed favoured. The figures are rev-vdW-DF2's. Its new cases are too few for a pass. Of 6 processes that grew the metal, it grew it in 3, but all of those are just old cases with one more dose. In 6 that grew an oxide or a nitride, it grew no metal, but nothing else either. For 7 precursors, its temperatures of decomposition were a mean 219 K from the published ones (42% of the absolute temperature; +162 K with its sign), or 120 K (23%; +40 K) if their carbon can become graphite, against 85 K for guessing their median. Many of the published ones are only upper bounds, and one is disputed. On the old cases, which are no test of the changes, it grew the metal in 19 of the 24 that did (RPBE in 4, and rev-vdW-DF2 in 2 if every adsorbate crowds every other), and wrongly in 3 of the 11 that didn't. It was off by 78 K (16%; +58 K) in 18 lowest reported temperatures of growth, against 47 K for guessing, and by 267 K (50%; +255 K) in 8 of decomposition, or 126 K (24%; +37 K) with graphite, against 86 K. Temperatures outside 50 to 650 °C count as those ends, and without graphite 9 of the 15 precursors didn't decompose below 650 °C. Most of the processes that grew the metal burn the ligands of Ru, Rh or Ir, and none confirms the model's growth from a chloride, or of a silicide or an aluminide. The model also missed our pass mark on published processes for Co, Cu, Ni, Pt, W and four nitrides, with no silicide or aluminide among them. They were listed beforehand, but the model was then changed after runs on closely related cycles, and a few weren't calculated. In rev-vdW-DF2 it grew the metal in 13 of 15 that did (7 if every adsorbate crowds every other, and 4 in RPBE), though two of those were only a Cu precursor's own decomposition. The count stayed at 13 until more of nitrogen's steps were added, which made it 14, but that came after these results had been seen, so the gain is no test. It grew the metal in just 2 of 12 more that had been set aside as poorer tests. It grew a conducting nitride in 2 of 10 that did, and only from 450 °C. Of 28 that gave an oxide, another nitride or nothing, it wrongly grew the conductor in 11 (4 with that crowding), and nothing in 14. With O₂ or O₃ as the only co-reactant, all 12 processes of Co, Cu, Ni and W really gave oxides, but it gave the metal in 7. It was off by a mean 122 K (23% of the absolute temperature; +89 K with its sign) in 11 lowest reported temperatures of growth, most of all on the nitrides, against 79 K for guessing their median. In 11 temperatures of decomposition, many only bounds and none on Cu or Ni, it was off by 264 K (51%; +264 K), or 135 K (26%; +84 K) with graphite, against 66 K. Those figures count as 650 °C the 2 that didn't grow below that, and the 7 that didn't decompose (1 with graphite)."], "members": [{"member": "Cu(P(CH3)3)(acac)", "note": "None up to 923 K in RPBE. Perhaps lower in r²SCAN+rVV10. The precursor's carbon has no sink in the model's main runs, so any that stays shuts the face, and limits the growth by assumption. A lack of deposition by the precursor alone, or a window's upper end, is therefore no sign that it's stable. In the other limit, if its carbon can also become graphite with no barrier, which may be too easy, the precursor alone first goes on depositing at 50 °C in rev-vdW-DF2. Only bare C atoms and chains become graphite, so any other fragments can jam the face, and delay that by over 100 K.", "rev-vdW-DF2": 398.0, "r²SCAN+rVV10": 323.0, "optB88-vdW": 448.0}, {"member": "Cu(P(CH3)3)Cp", "note": "None up to 923 K in RPBE. With shared crowding, 623 K. As the precursor lands, a ligand already lets go of much of its hold on the metal, so its binding includes that, and its first barriers aren't those of the whole molecule. Whether a search finds such a form is partly chance, and can make similar precursors' binding differ by over 2 eV. The precursor's carbon has no sink in the model's main runs, so any that stays shuts the face, and limits the growth by assumption. A lack of deposition by the precursor alone, or a window's upper end, is therefore no sign that it's stable. In the other limit, if its carbon can also become graphite with no barrier, which may be too easy, the precursor alone first goes on depositing at 400 °C in rev-vdW-DF2. Only bare C atoms and chains become graphite, so any other fragments can jam the face, and delay that by over 100 K.", "rev-vdW-DF2": 598.0, "r²SCAN+rVV10": 598.0, "optB88-vdW": 623.0}, {"member": "Cu(acac)2", "note": "None up to 923 K in RPBE. Perhaps lower in r²SCAN+rVV10. As the precursor lands, a ligand already lets go of much of its hold on the metal, so its binding includes that, and its first barriers aren't those of the whole molecule. Whether a search finds such a form is partly chance, and can make similar precursors' binding differ by over 2 eV. The precursor's carbon has no sink in the model's main runs, so any that stays shuts the face, and limits the growth by assumption. A lack of deposition by the precursor alone, or a window's upper end, is therefore no sign that it's stable. In the other limit, if its carbon can also become graphite with no barrier, which may be too easy, the precursor alone first goes on depositing at 450 °C in rev-vdW-DF2. Only bare C atoms and chains become graphite, so any other fragments can jam the face, and delay that by over 100 K.", "rev-vdW-DF2": 398.0, "r²SCAN+rVV10": 323.0, "optB88-vdW": 448.0}, {"member": "Cu(dmap)2", "note": "None up to 923 K in rev-vdW-DF2, optB88-vdW and RPBE. Published ALD with this precursor runs at 80 to 175 °C, so any deposition by itself there, and the unlimited growth that follows from it, are probably false. As the precursor lands, a ligand already lets go of much of its hold on the metal, so its binding includes that, and its first barriers aren't those of the whole molecule. Whether a search finds such a form is partly chance, and can make similar precursors' binding differ by over 2 eV. The precursor's carbon has no sink in the model's main runs, so any that stays shuts the face, and limits the growth by assumption. A lack of deposition by the precursor alone, or a window's upper end, is therefore no sign that it's stable. In the other limit, if its carbon can also become graphite with no barrier, which may be too easy, the precursor alone first goes on depositing at 50 °C in rev-vdW-DF2. Only bare C atoms and chains become graphite, so any other fragments can jam the face, and delay that by over 100 K.", "r²SCAN+rVV10": 698.0}, {"member": "Cu(hfac)(cod)", "note": "None up to 923 K in RPBE. As the precursor lands, a ligand already lets go of much of its hold on the metal, so its binding includes that, and its first barriers aren't those of the whole molecule. Whether a search finds such a form is partly chance, and can make similar precursors' binding differ by over 2 eV. The precursor's carbon has no sink in the model's main runs, so any that stays shuts the face, and limits the growth by assumption. A lack of deposition by the precursor alone, or a window's upper end, is therefore no sign that it's stable. In the other limit, if its carbon can also become graphite with no barrier, which may be too easy, the precursor alone first goes on depositing at 50 °C in rev-vdW-DF2. Only bare C atoms and chains become graphite, so any other fragments can jam the face, and delay that by over 100 K.", "rev-vdW-DF2": 373.0, "r²SCAN+rVV10": 348.0, "optB88-vdW": 398.0}, {"member": "Cu(hfac)(vtms)", "note": "None up to 923 K in RPBE. The precursor's carbon has no sink in the model's main runs, so any that stays shuts the face, and limits the growth by assumption. A lack of deposition by the precursor alone, or a window's upper end, is therefore no sign that it's stable. In the other limit, if its carbon can also become graphite with no barrier, which may be too easy, the precursor alone still stops up to 650 °C in rev-vdW-DF2. Other residues, or fragments that don't reach bare C, can still shut the face, so that is no sign of stability either.", "rev-vdW-DF2": 373.0, "r²SCAN+rVV10": 348.0, "optB88-vdW": 398.0}, {"member": "Cu(hfac)2", "note": "None up to 923 K in RPBE. As the precursor lands, a ligand already lets go of much of its hold on the metal, so its binding includes that, and its first barriers aren't those of the whole molecule. Whether a search finds such a form is partly chance, and can make similar precursors' binding differ by over 2 eV. The precursor's carbon has no sink in the model's main runs, so any that stays shuts the face, and limits the growth by assumption. A lack of deposition by the precursor alone, or a window's upper end, is therefore no sign that it's stable. In the other limit, if its carbon can also become graphite with no barrier, which may be too easy, the precursor alone still stops up to 650 °C in rev-vdW-DF2. Other residues, or fragments that don't reach bare C, can still shut the face, so that is no sign of stability either.", "rev-vdW-DF2": 373.0, "r²SCAN+rVV10": 373.0, "optB88-vdW": 398.0}, {"member": "[Cu(Me-amd)]2", "note": "None up to 923 K in RPBE. As the precursor lands, a ligand already lets go of much of its hold on the metal, so its binding includes that, and its first barriers aren't those of the whole molecule. Whether a search finds such a form is partly chance, and can make similar precursors' binding differ by over 2 eV. The precursor's carbon has no sink in the model's main runs, so any that stays shuts the face, and limits the growth by assumption. A lack of deposition by the precursor alone, or a window's upper end, is therefore no sign that it's stable. In the other limit, if its carbon can also become graphite with no barrier, which may be too easy, the precursor alone first goes on depositing at 125 °C in rev-vdW-DF2. Only bare C atoms and chains become graphite, so any other fragments can jam the face, and delay that by over 100 K.", "rev-vdW-DF2": 398.0, "r²SCAN+rVV10": 423.0, "optB88-vdW": 698.0}, {"member": "[Cu(iPr-amd)]2", "note": "Perhaps lower in rev-vdW-DF2 and r²SCAN+rVV10. As the precursor lands, a ligand already lets go of much of its hold on the metal, so its binding includes that, and its first barriers aren't those of the whole molecule. Whether a search finds such a form is partly chance, and can make similar precursors' binding differ by over 2 eV. The precursor's carbon has no sink in the model's main runs, so any that stays shuts the face, and limits the growth by assumption. A lack of deposition by the precursor alone, or a window's upper end, is therefore no sign that it's stable. In the other limit, if its carbon can also become graphite with no barrier, which may be too easy, the precursor alone first goes on depositing at 50 °C in rev-vdW-DF2. Only bare C atoms and chains become graphite, so any other fragments can jam the face, and delay that by over 100 K.", "rev-vdW-DF2": 323.0, "r²SCAN+rVV10": 323.0, "optB88-vdW": 348.0, "RPBE": 723.0}], "agreement": {"margin": 25.0, "all methods but RPBE": {"on_each_member's_sign": {"agree": 8, "disagree": 0}, "on_each_pair's_order": {"agree": 8, "disagree": 3, "too_close_to_tell": 17}}, "all methods": {"on_each_member's_sign": {"agree": 8, "disagree": 0}, "on_each_pair's_order": {"agree": 8, "disagree": 3, "too_close_to_tell": 17}}, "rev-vdW-DF2 against r²SCAN+rVV10": {"on_each_member's_sign": {"agree": 8, "disagree": 0}, "on_each_pair's_order": {"agree": 9, "disagree": 0, "too_close_to_tell": 19}, "mean_difference": 21.9, "mean_absolute_difference_as_percent_of_the_mean_size": 7.4, "mean_absolute_difference_in_changes_between_members_as_percent_of_their_mean_size": 45.6}, "optB88-vdW against r²SCAN+rVV10": {"on_each_member's_sign": {"agree": 8, "disagree": 0}, "on_each_pair's_order": {"agree": 13, "disagree": 3, "too_close_to_tell": 12}, "mean_difference": 87.5, "mean_absolute_difference_as_percent_of_the_mean_size": 22.9, "mean_absolute_difference_in_changes_between_members_as_percent_of_their_mean_size": 99.0}}}, {"quantity": "the lowest temperature at which the precursor by itself goes on depositing if its carbon can also become graphite with no barrier, in K", "methods_and_checks": ["Our own mean-field simulations of thermal ALD on one face of the film, every 25 °C from 50 to 650 °C, with rate constants from plane-wave DFT: rev-vdW-DF2's structures and vibrations, and each functional's single points. Doses are 10 Pa of the precursor for 2 s and 100 Pa of each co-reactant for 10 s. optB88-vdW is close kin to rev-vdW-DF2, and RPBE has no dispersion, which can give a molecule a false barrier to landing. The model has only the film's own surface and buries free carbon only where a quantity says so, so it can miss the decomposition that ends a real window. It assumes that by-products never return, so that an uphill cycle can run, that a dose of Si or B limits itself, and that just one layer of a compound film can react in a cycle, and mixes freely. It also assumes that H and a co-reactant's own species don't crowd the precursor's, though in DFT's layers they do. Many windows rest on that, so a note gives rev-vdW-DF2's value with shared crowding where it differs. Each cycle has its own list of steps, whose choice can change a carbon-bearing precursor's growth hundreds of times, and decide whether there is any. A full layer can jam, since a step's products need their whole size in it, which can give a false lack of growth. Growth can be very sensitive to those sizes: making one residue 7% smaller cut one cycle's a hundredfold, and giving fragments that differ only in H their own sizes, in place of one, moved some onsets by over 200 K, in several functionals alike. Growth counts as the film's where it's near its composition, the precursor doesn't go on depositing with its residues, and no one foreign solid stays favoured, with over one atom a nm² of its foreign elements on the face, through all the doses (in unlimited growth, the precursor's) of the last cycle, or of most of the last ones where they swing. One usually is after some dose, so a real film may be impure. Growth doesn't count as self-limited where a longer dose of the precursor, or of a co-reactant with Al or Zn, was found to raise the deposit steeply, to several layers. All four functionals put every checked deposition from a halide, a carbonyl or RuO4 too far uphill, by about half of its enthalpy's mean size, so a lack of growth, or etching, may be false even where they agree. This model missed our pass mark against published processes (70% of each outcome right, and temperatures within 50 K, better than guessing their median and 75% in order). So did an earlier version, whose cases guided its changes. It ran at its own doses, on flat faces, and is fitted to no case, but wasn't built blind to any. Growth counted, self-limited or not, at any temperature that the paper tried, unless one foreign solid stayed favoured. The figures are rev-vdW-DF2's. Its new cases are too few for a pass. Of 6 processes that grew the metal, it grew it in 3, but all of those are just old cases with one more dose. In 6 that grew an oxide or a nitride, it grew no metal, but nothing else either. For 7 precursors, its temperatures of decomposition were a mean 219 K from the published ones (42% of the absolute temperature; +162 K with its sign), or 120 K (23%; +40 K) if their carbon can become graphite, against 85 K for guessing their median. Many of the published ones are only upper bounds, and one is disputed. On the old cases, which are no test of the changes, it grew the metal in 19 of the 24 that did (RPBE in 4, and rev-vdW-DF2 in 2 if every adsorbate crowds every other), and wrongly in 3 of the 11 that didn't. It was off by 78 K (16%; +58 K) in 18 lowest reported temperatures of growth, against 47 K for guessing, and by 267 K (50%; +255 K) in 8 of decomposition, or 126 K (24%; +37 K) with graphite, against 86 K. Temperatures outside 50 to 650 °C count as those ends, and without graphite 9 of the 15 precursors didn't decompose below 650 °C. Most of the processes that grew the metal burn the ligands of Ru, Rh or Ir, and none confirms the model's growth from a chloride, or of a silicide or an aluminide. The model also missed our pass mark on published processes for Co, Cu, Ni, Pt, W and four nitrides, with no silicide or aluminide among them. They were listed beforehand, but the model was then changed after runs on closely related cycles, and a few weren't calculated. In rev-vdW-DF2 it grew the metal in 13 of 15 that did (7 if every adsorbate crowds every other, and 4 in RPBE), though two of those were only a Cu precursor's own decomposition. The count stayed at 13 until more of nitrogen's steps were added, which made it 14, but that came after these results had been seen, so the gain is no test. It grew the metal in just 2 of 12 more that had been set aside as poorer tests. It grew a conducting nitride in 2 of 10 that did, and only from 450 °C. Of 28 that gave an oxide, another nitride or nothing, it wrongly grew the conductor in 11 (4 with that crowding), and nothing in 14. With O₂ or O₃ as the only co-reactant, all 12 processes of Co, Cu, Ni and W really gave oxides, but it gave the metal in 7. It was off by a mean 122 K (23% of the absolute temperature; +89 K with its sign) in 11 lowest reported temperatures of growth, most of all on the nitrides, against 79 K for guessing their median. In 11 temperatures of decomposition, many only bounds and none on Cu or Ni, it was off by 264 K (51%; +264 K), or 135 K (26%; +84 K) with graphite, against 66 K. Those figures count as 650 °C the 2 that didn't grow below that, and the 7 that didn't decompose (1 with graphite)."], "members": [{"member": "Cu(P(CH3)3)(acac)", "note": "No temperature can be given in RPBE. Perhaps lower in rev-vdW-DF2, r²SCAN+rVV10 and optB88-vdW. The precursor's carbon has no sink in the model's main runs, so any that stays shuts the face, and limits the growth by assumption. A lack of deposition by the precursor alone, or a window's upper end, is therefore no sign that it's stable. In the other limit, if its carbon can also become graphite with no barrier, which may be too easy, the precursor alone first goes on depositing at 50 °C in rev-vdW-DF2. Only bare C atoms and chains become graphite, so any other fragments can jam the face, and delay that by over 100 K.", "rev-vdW-DF2": 323.0, "r²SCAN+rVV10": 323.0, "optB88-vdW": 323.0}, {"member": "Cu(P(CH3)3)Cp", "note": "No temperature can be given in RPBE. With shared crowding, 698 K. As the precursor lands, a ligand already lets go of much of its hold on the metal, so its binding includes that, and its first barriers aren't those of the whole molecule. Whether a search finds such a form is partly chance, and can make similar precursors' binding differ by over 2 eV. The precursor's carbon has no sink in the model's main runs, so any that stays shuts the face, and limits the growth by assumption. A lack of deposition by the precursor alone, or a window's upper end, is therefore no sign that it's stable. In the other limit, if its carbon can also become graphite with no barrier, which may be too easy, the precursor alone first goes on depositing at 400 °C in rev-vdW-DF2. Only bare C atoms and chains become graphite, so any other fragments can jam the face, and delay that by over 100 K.", "rev-vdW-DF2": 673.0, "r²SCAN+rVV10": 673.0, "optB88-vdW": 673.0}, {"member": "Cu(acac)2", "note": "No temperature can be given in RPBE. With shared crowding, 748 K. As the precursor lands, a ligand already lets go of much of its hold on the metal, so its binding includes that, and its first barriers aren't those of the whole molecule. Whether a search finds such a form is partly chance, and can make similar precursors' binding differ by over 2 eV. The precursor's carbon has no sink in the model's main runs, so any that stays shuts the face, and limits the growth by assumption. A lack of deposition by the precursor alone, or a window's upper end, is therefore no sign that it's stable. In the other limit, if its carbon can also become graphite with no barrier, which may be too easy, the precursor alone first goes on depositing at 450 °C in rev-vdW-DF2. Only bare C atoms and chains become graphite, so any other fragments can jam the face, and delay that by over 100 K.", "rev-vdW-DF2": 723.0, "r²SCAN+rVV10": 723.0, "optB88-vdW": 723.0}, {"member": "Cu(dmap)2", "note": "No temperature can be given in RPBE. Perhaps lower in rev-vdW-DF2, r²SCAN+rVV10 and optB88-vdW. Published ALD with this precursor runs at 80 to 175 °C, so any deposition by itself there, and the unlimited growth that follows from it, are probably false. As the precursor lands, a ligand already lets go of much of its hold on the metal, so its binding includes that, and its first barriers aren't those of the whole molecule. Whether a search finds such a form is partly chance, and can make similar precursors' binding differ by over 2 eV. The precursor's carbon has no sink in the model's main runs, so any that stays shuts the face, and limits the growth by assumption. A lack of deposition by the precursor alone, or a window's upper end, is therefore no sign that it's stable. In the other limit, if its carbon can also become graphite with no barrier, which may be too easy, the precursor alone first goes on depositing at 50 °C in rev-vdW-DF2. Only bare C atoms and chains become graphite, so any other fragments can jam the face, and delay that by over 100 K.", "rev-vdW-DF2": 323.0, "r²SCAN+rVV10": 323.0, "optB88-vdW": 323.0}, {"member": "Cu(hfac)(cod)", "note": "No temperature can be given in RPBE. Perhaps lower in rev-vdW-DF2, r²SCAN+rVV10 and optB88-vdW. As the precursor lands, a ligand already lets go of much of its hold on the metal, so its binding includes that, and its first barriers aren't those of the whole molecule. Whether a search finds such a form is partly chance, and can make similar precursors' binding differ by over 2 eV. The precursor's carbon has no sink in the model's main runs, so any that stays shuts the face, and limits the growth by assumption. A lack of deposition by the precursor alone, or a window's upper end, is therefore no sign that it's stable. In the other limit, if its carbon can also become graphite with no barrier, which may be too easy, the precursor alone first goes on depositing at 50 °C in rev-vdW-DF2. Only bare C atoms and chains become graphite, so any other fragments can jam the face, and delay that by over 100 K.", "rev-vdW-DF2": 323.0, "r²SCAN+rVV10": 323.0, "optB88-vdW": 323.0}, {"member": "Cu(hfac)(vtms)", "note": "No temperature can be given in rev-vdW-DF2, r²SCAN+rVV10, optB88-vdW and RPBE. The precursor's carbon has no sink in the model's main runs, so any that stays shuts the face, and limits the growth by assumption. A lack of deposition by the precursor alone, or a window's upper end, is therefore no sign that it's stable. In the other limit, if its carbon can also become graphite with no barrier, which may be too easy, the precursor alone still stops up to 650 °C in rev-vdW-DF2. Other residues, or fragments that don't reach bare C, can still shut the face, so that is no sign of stability either."}, {"member": "Cu(hfac)2", "note": "No temperature can be given in rev-vdW-DF2, r²SCAN+rVV10, optB88-vdW and RPBE. As the precursor lands, a ligand already lets go of much of its hold on the metal, so its binding includes that, and its first barriers aren't those of the whole molecule. Whether a search finds such a form is partly chance, and can make similar precursors' binding differ by over 2 eV. The precursor's carbon has no sink in the model's main runs, so any that stays shuts the face, and limits the growth by assumption. A lack of deposition by the precursor alone, or a window's upper end, is therefore no sign that it's stable. In the other limit, if its carbon can also become graphite with no barrier, which may be too easy, the precursor alone still stops up to 650 °C in rev-vdW-DF2. Other residues, or fragments that don't reach bare C, can still shut the face, so that is no sign of stability either."}, {"member": "[Cu(Me-amd)]2", "note": "As the precursor lands, a ligand already lets go of much of its hold on the metal, so its binding includes that, and its first barriers aren't those of the whole molecule. Whether a search finds such a form is partly chance, and can make similar precursors' binding differ by over 2 eV. The precursor's carbon has no sink in the model's main runs, so any that stays shuts the face, and limits the growth by assumption. A lack of deposition by the precursor alone, or a window's upper end, is therefore no sign that it's stable. In the other limit, if its carbon can also become graphite with no barrier, which may be too easy, the precursor alone first goes on depositing at 125 °C in rev-vdW-DF2. Only bare C atoms and chains become graphite, so any other fragments can jam the face, and delay that by over 100 K.", "rev-vdW-DF2": 398.0, "r²SCAN+rVV10": 348.0, "optB88-vdW": 398.0, "RPBE": 698.0}, {"member": "[Cu(iPr-amd)]2", "note": "No temperature can be given in RPBE. Perhaps lower in rev-vdW-DF2, r²SCAN+rVV10 and optB88-vdW. As the precursor lands, a ligand already lets go of much of its hold on the metal, so its binding includes that, and its first barriers aren't those of the whole molecule. Whether a search finds such a form is partly chance, and can make similar precursors' binding differ by over 2 eV. The precursor's carbon has no sink in the model's main runs, so any that stays shuts the face, and limits the growth by assumption. A lack of deposition by the precursor alone, or a window's upper end, is therefore no sign that it's stable. In the other limit, if its carbon can also become graphite with no barrier, which may be too easy, the precursor alone first goes on depositing at 50 °C in rev-vdW-DF2. Only bare C atoms and chains become graphite, so any other fragments can jam the face, and delay that by over 100 K.", "rev-vdW-DF2": 323.0, "r²SCAN+rVV10": 323.0, "optB88-vdW": 323.0}], "agreement": {"margin": 25.0, "all methods but RPBE": {"on_each_member's_sign": {"agree": 7, "disagree": 0}, "on_each_pair's_order": {"agree": 11, "disagree": 0, "too_close_to_tell": 10}}, "all methods": {"on_each_member's_sign": {"agree": 7, "disagree": 0}, "on_each_pair's_order": {"agree": 11, "disagree": 0, "too_close_to_tell": 10}}, "r²SCAN+rVV10 against rev-vdW-DF2": {"on_each_member's_sign": {"agree": 7, "disagree": 0}, "on_each_pair's_order": {"agree": 11, "disagree": 0, "too_close_to_tell": 10}, "mean_difference": -7.14, "mean_absolute_difference_as_percent_of_the_mean_size": 1.6, "mean_absolute_difference_in_changes_between_members_as_percent_of_their_mean_size": 7.6}, "optB88-vdW against rev-vdW-DF2": {"on_each_member's_sign": {"agree": 7, "disagree": 0}, "on_each_pair's_order": {"agree": 15, "disagree": 0, "too_close_to_tell": 6}, "mean_difference": 0.0, "mean_absolute_difference_as_percent_of_the_mean_size": 0.0, "mean_absolute_difference_in_changes_between_members_as_percent_of_their_mean_size": 0.0}}}, {"quantity": "the width of the film's window of self-limited growth up to 400 °C, in K (25 for each temperature in it)", "methods_and_checks": ["Our own mean-field simulations of thermal ALD on one face of the film, every 25 °C from 50 to 650 °C, with rate constants from plane-wave DFT: rev-vdW-DF2's structures and vibrations, and each functional's single points. Doses are 10 Pa of the precursor for 2 s and 100 Pa of each co-reactant for 10 s. optB88-vdW is close kin to rev-vdW-DF2, and RPBE has no dispersion, which can give a molecule a false barrier to landing. The model has only the film's own surface and buries free carbon only where a quantity says so, so it can miss the decomposition that ends a real window. It assumes that by-products never return, so that an uphill cycle can run, that a dose of Si or B limits itself, and that just one layer of a compound film can react in a cycle, and mixes freely. It also assumes that H and a co-reactant's own species don't crowd the precursor's, though in DFT's layers they do. Many windows rest on that, so a note gives rev-vdW-DF2's value with shared crowding where it differs. Each cycle has its own list of steps, whose choice can change a carbon-bearing precursor's growth hundreds of times, and decide whether there is any. A full layer can jam, since a step's products need their whole size in it, which can give a false lack of growth. Growth can be very sensitive to those sizes: making one residue 7% smaller cut one cycle's a hundredfold, and giving fragments that differ only in H their own sizes, in place of one, moved some onsets by over 200 K, in several functionals alike. Growth counts as the film's where it's near its composition, the precursor doesn't go on depositing with its residues, and no one foreign solid stays favoured, with over one atom a nm² of its foreign elements on the face, through all the doses (in unlimited growth, the precursor's) of the last cycle, or of most of the last ones where they swing. One usually is after some dose, so a real film may be impure. Growth doesn't count as self-limited where a longer dose of the precursor, or of a co-reactant with Al or Zn, was found to raise the deposit steeply, to several layers. All four functionals put every checked deposition from a halide, a carbonyl or RuO4 too far uphill, by about half of its enthalpy's mean size, so a lack of growth, or etching, may be false even where they agree. This model missed our pass mark against published processes (70% of each outcome right, and temperatures within 50 K, better than guessing their median and 75% in order). So did an earlier version, whose cases guided its changes. It ran at its own doses, on flat faces, and is fitted to no case, but wasn't built blind to any. Growth counted, self-limited or not, at any temperature that the paper tried, unless one foreign solid stayed favoured. The figures are rev-vdW-DF2's. Its new cases are too few for a pass. Of 6 processes that grew the metal, it grew it in 3, but all of those are just old cases with one more dose. In 6 that grew an oxide or a nitride, it grew no metal, but nothing else either. For 7 precursors, its temperatures of decomposition were a mean 219 K from the published ones (42% of the absolute temperature; +162 K with its sign), or 120 K (23%; +40 K) if their carbon can become graphite, against 85 K for guessing their median. Many of the published ones are only upper bounds, and one is disputed. On the old cases, which are no test of the changes, it grew the metal in 19 of the 24 that did (RPBE in 4, and rev-vdW-DF2 in 2 if every adsorbate crowds every other), and wrongly in 3 of the 11 that didn't. It was off by 78 K (16%; +58 K) in 18 lowest reported temperatures of growth, against 47 K for guessing, and by 267 K (50%; +255 K) in 8 of decomposition, or 126 K (24%; +37 K) with graphite, against 86 K. Temperatures outside 50 to 650 °C count as those ends, and without graphite 9 of the 15 precursors didn't decompose below 650 °C. Most of the processes that grew the metal burn the ligands of Ru, Rh or Ir, and none confirms the model's growth from a chloride, or of a silicide or an aluminide. The model also missed our pass mark on published processes for Co, Cu, Ni, Pt, W and four nitrides, with no silicide or aluminide among them. They were listed beforehand, but the model was then changed after runs on closely related cycles, and a few weren't calculated. In rev-vdW-DF2 it grew the metal in 13 of 15 that did (7 if every adsorbate crowds every other, and 4 in RPBE), though two of those were only a Cu precursor's own decomposition. The count stayed at 13 until more of nitrogen's steps were added, which made it 14, but that came after these results had been seen, so the gain is no test. It grew the metal in just 2 of 12 more that had been set aside as poorer tests. It grew a conducting nitride in 2 of 10 that did, and only from 450 °C. Of 28 that gave an oxide, another nitride or nothing, it wrongly grew the conductor in 11 (4 with that crowding), and nothing in 14. With O₂ or O₃ as the only co-reactant, all 12 processes of Co, Cu, Ni and W really gave oxides, but it gave the metal in 7. It was off by a mean 122 K (23% of the absolute temperature; +89 K with its sign) in 11 lowest reported temperatures of growth, most of all on the nitrides, against 79 K for guessing their median. In 11 temperatures of decomposition, many only bounds and none on Cu or Ni, it was off by 264 K (51%; +264 K), or 135 K (26%; +84 K) with graphite, against 66 K. Those figures count as 650 °C the 2 that didn't grow below that, and the 7 that didn't decompose (1 with graphite)."], "members": [{"member": "Cu(P(CH3)3)(acac)", "note": "The precursor's carbon has no sink in the model's main runs, so any that stays shuts the face, and limits the growth by assumption. A lack of deposition by the precursor alone, or a window's upper end, is therefore no sign that it's stable. In the other limit, if its carbon can also become graphite with no barrier, which may be too easy, the precursor alone first goes on depositing at 50 °C in rev-vdW-DF2. Only bare C atoms and chains become graphite, so any other fragments can jam the face, and delay that by over 100 K. Growth counts as self-limited at 175 to 200 and 575 to 625 °C in rev-vdW-DF2; 575 °C in r²SCAN+rVV10; 225 to 275, 450, 575 and 625 to 650 °C in optB88-vdW, though it's unlimited at a lower temperature. Only thresholds tell the two apart, so it may still rise in step with the dose. ", "rev-vdW-DF2": 0.0, "r²SCAN+rVV10": 0.0, "optB88-vdW": 0.0, "RPBE": 0.0}, {"member": "Cu(P(CH3)3)Cp", "note": "As the precursor lands, a ligand already lets go of much of its hold on the metal, so its binding includes that, and its first barriers aren't those of the whole molecule. Whether a search finds such a form is partly chance, and can make similar precursors' binding differ by over 2 eV. The precursor's carbon has no sink in the model's main runs, so any that stays shuts the face, and limits the growth by assumption. A lack of deposition by the precursor alone, or a window's upper end, is therefore no sign that it's stable. In the other limit, if its carbon can also become graphite with no barrier, which may be too easy, the precursor alone first goes on depositing at 400 °C in rev-vdW-DF2. Only bare C atoms and chains become graphite, so any other fragments can jam the face, and delay that by over 100 K.", "rev-vdW-DF2": 0.0, "r²SCAN+rVV10": 25.0, "optB88-vdW": 0.0, "RPBE": 0.0}, {"member": "Cu(acac)2", "note": "As the precursor lands, a ligand already lets go of much of its hold on the metal, so its binding includes that, and its first barriers aren't those of the whole molecule. Whether a search finds such a form is partly chance, and can make similar precursors' binding differ by over 2 eV. The precursor's carbon has no sink in the model's main runs, so any that stays shuts the face, and limits the growth by assumption. A lack of deposition by the precursor alone, or a window's upper end, is therefore no sign that it's stable. In the other limit, if its carbon can also become graphite with no barrier, which may be too easy, the precursor alone first goes on depositing at 450 °C in rev-vdW-DF2. Only bare C atoms and chains become graphite, so any other fragments can jam the face, and delay that by over 100 K. Growth counts as self-limited at 650 °C in rev-vdW-DF2, though it's unlimited at a lower temperature. Only thresholds tell the two apart, so it may still rise in step with the dose. ", "rev-vdW-DF2": 0.0, "r²SCAN+rVV10": 175.0, "optB88-vdW": 0.0, "RPBE": 0.0}, {"member": "Cu(dmap)2", "note": "Published ALD with this precursor runs at 80 to 175 °C, so any deposition by itself there, and the unlimited growth that follows from it, are probably false. As the precursor lands, a ligand already lets go of much of its hold on the metal, so its binding includes that, and its first barriers aren't those of the whole molecule. Whether a search finds such a form is partly chance, and can make similar precursors' binding differ by over 2 eV. The precursor's carbon has no sink in the model's main runs, so any that stays shuts the face, and limits the growth by assumption. A lack of deposition by the precursor alone, or a window's upper end, is therefore no sign that it's stable. In the other limit, if its carbon can also become graphite with no barrier, which may be too easy, the precursor alone first goes on depositing at 50 °C in rev-vdW-DF2. Only bare C atoms and chains become graphite, so any other fragments can jam the face, and delay that by over 100 K.", "rev-vdW-DF2": 0.0, "r²SCAN+rVV10": 0.0, "optB88-vdW": 0.0, "RPBE": 0.0}, {"member": "Cu(hfac)(cod)", "note": "As the precursor lands, a ligand already lets go of much of its hold on the metal, so its binding includes that, and its first barriers aren't those of the whole molecule. Whether a search finds such a form is partly chance, and can make similar precursors' binding differ by over 2 eV. The precursor's carbon has no sink in the model's main runs, so any that stays shuts the face, and limits the growth by assumption. A lack of deposition by the precursor alone, or a window's upper end, is therefore no sign that it's stable. In the other limit, if its carbon can also become graphite with no barrier, which may be too easy, the precursor alone first goes on depositing at 50 °C in rev-vdW-DF2. Only bare C atoms and chains become graphite, so any other fragments can jam the face, and delay that by over 100 K. Growth counts as self-limited at 150 to 250 °C in rev-vdW-DF2; 175 to 200 and 650 °C in r²SCAN+rVV10; 200 to 275 °C in optB88-vdW, though it's unlimited at a lower temperature. Only thresholds tell the two apart, so it may still rise in step with the dose. ", "rev-vdW-DF2": 0.0, "r²SCAN+rVV10": 0.0, "optB88-vdW": 0.0, "RPBE": 0.0}, {"member": "Cu(hfac)(vtms)", "note": "The precursor's carbon has no sink in the model's main runs, so any that stays shuts the face, and limits the growth by assumption. A lack of deposition by the precursor alone, or a window's upper end, is therefore no sign that it's stable. In the other limit, if its carbon can also become graphite with no barrier, which may be too easy, the precursor alone still stops up to 650 °C in rev-vdW-DF2. Other residues, or fragments that don't reach bare C, can still shut the face, so that is no sign of stability either. At 625 °C in r²SCAN+rVV10 the cycles don't settle, but swing, and their mean is given. Such swings need the model's uniform layer, and may not be real.", "rev-vdW-DF2": 0.0, "r²SCAN+rVV10": 0.0, "optB88-vdW": 0.0, "RPBE": 0.0}, {"member": "Cu(hfac)2", "note": "As the precursor lands, a ligand already lets go of much of its hold on the metal, so its binding includes that, and its first barriers aren't those of the whole molecule. Whether a search finds such a form is partly chance, and can make similar precursors' binding differ by over 2 eV. The precursor's carbon has no sink in the model's main runs, so any that stays shuts the face, and limits the growth by assumption. A lack of deposition by the precursor alone, or a window's upper end, is therefore no sign that it's stable. In the other limit, if its carbon can also become graphite with no barrier, which may be too easy, the precursor alone still stops up to 650 °C in rev-vdW-DF2. Other residues, or fragments that don't reach bare C, can still shut the face, so that is no sign of stability either.", "rev-vdW-DF2": 0.0, "r²SCAN+rVV10": 0.0, "optB88-vdW": 0.0, "RPBE": 0.0}, {"member": "[Cu(Me-amd)]2", "note": "As the precursor lands, a ligand already lets go of much of its hold on the metal, so its binding includes that, and its first barriers aren't those of the whole molecule. Whether a search finds such a form is partly chance, and can make similar precursors' binding differ by over 2 eV. The precursor's carbon has no sink in the model's main runs, so any that stays shuts the face, and limits the growth by assumption. A lack of deposition by the precursor alone, or a window's upper end, is therefore no sign that it's stable. In the other limit, if its carbon can also become graphite with no barrier, which may be too easy, the precursor alone first goes on depositing at 125 °C in rev-vdW-DF2. Only bare C atoms and chains become graphite, so any other fragments can jam the face, and delay that by over 100 K.", "rev-vdW-DF2": 0.0, "r²SCAN+rVV10": 0.0, "optB88-vdW": 0.0, "RPBE": 0.0}, {"member": "[Cu(iPr-amd)]2", "note": "As the precursor lands, a ligand already lets go of much of its hold on the metal, so its binding includes that, and its first barriers aren't those of the whole molecule. Whether a search finds such a form is partly chance, and can make similar precursors' binding differ by over 2 eV. The precursor's carbon has no sink in the model's main runs, so any that stays shuts the face, and limits the growth by assumption. A lack of deposition by the precursor alone, or a window's upper end, is therefore no sign that it's stable. In the other limit, if its carbon can also become graphite with no barrier, which may be too easy, the precursor alone first goes on depositing at 50 °C in rev-vdW-DF2. Only bare C atoms and chains become graphite, so any other fragments can jam the face, and delay that by over 100 K.", "rev-vdW-DF2": 0.0, "r²SCAN+rVV10": 0.0, "optB88-vdW": 0.0, "RPBE": 0.0}, {"member": "[CuCl]3", "note": "For this halide the functionals may err downhill. rev-vdW-DF2's enthalpy of 1/4 [CuCl]4(g) → Cu(s) + 1/2 Cl2(g) at 25 °C is 0.72 eV, 28% under ωB97M-V's 1.00 (which uses the metal's measured sublimation), and optB88-vdW's is near it. So their growth, above all by the precursor alone, may be false or begin too cold. In rev-vdW-DF2 CuCl's dose is over 10,000 times its vapour pressure at 50 °C, so it would probably just condense there. The model doesn't let it, so any growth there may be false. Growth counts as self-limited at 550 °C in rev-vdW-DF2; 525 to 600 °C in optB88-vdW, though it's unlimited at a lower temperature. Only thresholds tell the two apart, so it may still rise in step with the dose.", "rev-vdW-DF2": 0.0, "r²SCAN+rVV10": 0.0, "optB88-vdW": 0.0, "RPBE": 0.0}, {"member": "[CuI]3", "note": "For this halide the functionals may err downhill. rev-vdW-DF2's enthalpy of 1/4 [CuI]4(g) → Cu(s) + 1/2 I2(g) at 25 °C is 0.16 eV, 62% under ωB97M-V's 0.42 (which uses the metal's measured sublimation), and optB88-vdW's is near it. So their growth, above all by the precursor alone, may be false or begin too cold. In rev-vdW-DF2 CuI's dose is over 10,000 times its vapour pressure at 50 to 175 °C, so it would probably just condense there. The model doesn't let it, so any growth there may be false.", "rev-vdW-DF2": 0.0, "r²SCAN+rVV10": 0.0, "optB88-vdW": 0.0, "RPBE": 0.0}], "agreement": {"margin": 25.0, "all methods but RPBE": {"on_each_member's_sign": {"agree": 0, "disagree": 0, "too_close_to_tell": 11}, "on_each_pair's_order": {"agree": 0, "disagree": 0, "too_close_to_tell": 55}}, "all methods": {"on_each_member's_sign": {"agree": 0, "disagree": 0, "too_close_to_tell": 11}, "on_each_pair's_order": {"agree": 0, "disagree": 0, "too_close_to_tell": 55}}, "r²SCAN+rVV10 against rev-vdW-DF2": {"on_each_member's_sign": {"agree": 0, "disagree": 0, "too_close_to_tell": 11}, "on_each_pair's_order": {"agree": 0, "disagree": 0, "too_close_to_tell": 55}, "mean_difference": 18.2, "mean_absolute_difference_as_percent_of_the_mean_size": null, "mean_absolute_difference_in_changes_between_members_as_percent_of_their_mean_size": null}, "optB88-vdW against rev-vdW-DF2": {"on_each_member's_sign": {"agree": 0, "disagree": 0, "too_close_to_tell": 11}, "on_each_pair's_order": {"agree": 0, "disagree": 0, "too_close_to_tell": 55}, "mean_difference": 0.0, "mean_absolute_difference_as_percent_of_the_mean_size": null, "mean_absolute_difference_in_changes_between_members_as_percent_of_their_mean_size": null}, "RPBE against rev-vdW-DF2": {"on_each_member's_sign": {"agree": 0, "disagree": 0, "too_close_to_tell": 11}, "on_each_pair's_order": {"agree": 0, "disagree": 0, "too_close_to_tell": 55}, "mean_difference": 0.0, "mean_absolute_difference_as_percent_of_the_mean_size": null, "mean_absolute_difference_in_changes_between_members_as_percent_of_their_mean_size": null}}}]}